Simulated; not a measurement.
{"title": "Electromigration through the bulk of Al3Ni: activation energies and diffusion coefficients", "crystal": {"formula": "Al3Ni", "structure": "space group Pnma", "space group": "Pnma (62)", "r²SCAN conventional cell's edges in Å, and its angles": [6.584, 7.307, 4.767, 90.0, 90.0, 90.0]}, "method": "Plane-wave PAW DFT in our DFT code, in a periodic cell of 128 sites, at the perfect crystal's lattice at 0 K, with no spin–orbit coupling or zero-point energy. The learned potential PET-MAD proposed the starting structures, and gives none of the values. Structures and vibrations are r²SCAN's, without spin, with 0.25 eV of Gaussian smearing and k-points about 0.24 Å⁻¹ apart. Energies are single points on an interpolated mesh that is three times as fine, extrapolated from 0.15 eV of smearing to none, each with a search for lower electronic and magnetic states at 0.33 Å⁻¹. PBEsol and RPBE take those structures, scaled to their own volumes of the crystal. The smooth cutoff's middle is 480 eV in r²SCAN and 360 eV in the others. Each energy is corrected to zero pressure, by r²SCAN's stress and bulk modulus. Saddles are from climbing-image elastic bands, and each carrier counts only the lowest routes that were found.", "lab_check": "This method missed its lab check. The main method differed from the measured values of 12 energies of vacancies' formation and migration by 12% on average; 5 elements' activation energies of self-diffusion by 3% on average; 5 elements' diffusion coefficients at high temperatures by a factor of 6.9 on average (all too low); 7 tracers' activation energies in compounds by 27% on average (5 too high); and 4 tracers' diffusion coefficients in compounds by a factor of 110 on average (all too low). Those are in Al, Co, Cu, Mo, MoSi2, Ni2Si, Ni3Al, NiAl, TiAl and W, and we found no firm value for Ru, Rh or Ir. Only the compounds' tracers were outside our limits. Compounds were taken as exactly stoichiometric, though a slight excess of one element can move their energies by more than these misses.", "our_tests": "In r²SCAN, in five or six crystals of high symmetry, cells of over twice the size moved 24 single defects' formation energies by 2% on average (0.13 eV at most), and 10 vacancies' barriers by 2% (0.08 eV). One of those cells' 9 searches for an interstitial missed its lowest form, by 0.2 eV. Denser k-points moved such energies by under 1% on average, and prefactors by up to threefold. A second search, on another potential, repeated 20 of 20 defects' barriers, and VASP's single points differed on 13 by under 1% on average (0.04 eV at most). A search can still miss a lower form or route. ", "about": "A current moves atoms by biasing their diffusion, and this gives that diffusion through the bulk, from the listed carriers alone. Their walks' count of parallel paths can be threefold off. A narrow line's surfaces and boundaries are usually faster. An activation energy is the slope of an Arrhenius plot at 300 °C, and includes the carrier's formation. An element's D is its drift speed under a unit force on its atoms, times kT. It counts only net transport. Cycles that swap like atoms add nothing to it, so a tracer can diffuse many times faster, with a lower activation energy. The faster element's drift first changes the composition, while a void needs whole formula units to leave, whose D is that with the composition kept. The divacancy has one vacancy of each element, and an antisite's vacancy is on the sites that the antisite has joined. Defects are dilute and in equilibrium, which a real film may be far from at 400 °C or less. All methods take their entropies from r²SCAN's classical harmonic vibrations, with any under 1.0 THz raised to that, and with an even thermal expansion to first order. Electrons' and spins' entropies are left out. A compound's formation energies are effective ones: the slope of the Arrhenius plot of a defect's number at 300 °C, at a fixed composition, which is about zero for the defect that holds an excess. An excess of either element is held in solution, though a real crystal may shed it as another phase. The temperatures stand for a working chip, an accelerated test and the hottest step in making its wiring, at zero pressure. The current's force isn't calculated here.", "carriers that rest as other defects, in r²SCAN": {"Ni antisite with a vacancy": "Ni vacancy and 2 × Ni on Al's site", "Al interstitial": "Al on Ni's site and Ni interstitial"}, "by composition": {"stoichiometric": {"along a": {"each carrier's activation energy at its limiting saddle, eV": {"Al vacancy": {"r²SCAN": 2.14, "PBEsol": 2.15, "RPBE": 1.88}, "Ni vacancy": {"r²SCAN": 3.84, "PBEsol": 3.68, "RPBE": 3.36}, "Al antisite with a vacancy": {"r²SCAN": 5.68, "PBEsol": 5.41, "RPBE": 4.92}, "Ni antisite with a vacancy": {"r²SCAN": 3.56, "PBEsol": 3.45, "RPBE": 3.09}, "Al interstitial": {"r²SCAN": 2.8, "PBEsol": 2.73, "RPBE": 2.49}, "Ni interstitial": {"r²SCAN": 2.56, "PBEsol": 2.5, "RPBE": 2.33}}, "Al": {"set mainly, in r²SCAN at 300 °C, by the": "Al vacancy", "activation energy, eV": {"r²SCAN": 2.13, "PBEsol": 2.14, "RPBE": 1.88, "spread": "0.26 eV, or 13% of their mean size"}, "r²SCAN prefactor, cm²/s": 0.07, "r²SCAN activation volume, in atoms' volumes": 1.06, "log10 of D, in cm²/s": {"100 °C": {"r²SCAN": -30.0, "PBEsol": -30.1, "RPBE": -26.6, "spread": 3.5}, "300 °C": {"r²SCAN": -19.9, "PBEsol": -20.0, "RPBE": -17.7, "spread": 2.3}, "400 °C": {"r²SCAN": -17.1, "PBEsol": -17.3, "RPBE": -15.3, "spread": 2.0}}}, "Ni": {"set mainly, in r²SCAN at 300 °C, by the": "Ni interstitial", "activation energy, eV": {"r²SCAN": 2.56, "PBEsol": 2.5, "RPBE": 2.33, "spread": "0.24 eV, or 10% of their mean size"}, "r²SCAN prefactor, cm²/s": 0.3, "r²SCAN activation volume, in atoms' volumes": 0.27, "log10 of D, in cm²/s": {"100 °C": {"r²SCAN": -35.1, "PBEsol": -34.3, "RPBE": -31.9, "spread": 3.2}, "300 °C": {"r²SCAN": -23.0, "PBEsol": -22.5, "RPBE": -20.9, "spread": 2.1}, "400 °C": {"r²SCAN": -19.7, "PBEsol": -19.2, "RPBE": -17.9, "spread": 1.8}}}, "whole formula units": {"set mainly, in r²SCAN at 300 °C, by the": "Ni interstitial", "activation energy, eV": {"r²SCAN": 2.56, "PBEsol": 2.5, "RPBE": 2.33, "spread": "0.24 eV, or 10% of their mean size"}, "r²SCAN prefactor, cm²/s": 1.0, "r²SCAN activation volume, in atoms' volumes": 0.27, "log10 of D, in cm²/s": {"100 °C": {"r²SCAN": -34.5, "PBEsol": -33.7, "RPBE": -31.3, "spread": 3.2}, "300 °C": {"r²SCAN": -22.4, "PBEsol": -21.9, "RPBE": -20.3, "spread": 2.1}, "400 °C": {"r²SCAN": -19.1, "PBEsol": -18.6, "RPBE": -17.3, "spread": 1.8}}}}, "along b": {"each carrier's activation energy at its limiting saddle, eV": {"Al vacancy": {"r²SCAN": 2.07, "PBEsol": 2.11, "RPBE": 1.86}, "Ni vacancy": {"r²SCAN": 3.53, "PBEsol": 3.34, "RPBE": 3.04}, "Al antisite with a vacancy": {"r²SCAN": 4.99, "PBEsol": 4.78, "RPBE": 4.39}, "Ni antisite with a vacancy": {"r²SCAN": 3.57, "PBEsol": 3.58, "RPBE": 3.14}, "Al interstitial": {"r²SCAN": 2.51, "PBEsol": 2.5, "RPBE": 2.28}, "Ni interstitial": {"r²SCAN": 1.99, "PBEsol": 1.94, "RPBE": 1.82}}, "Al": {"set mainly, in r²SCAN at 300 °C, by the": "Al vacancy", "activation energy, eV": {"r²SCAN": 2.09, "PBEsol": 2.13, "RPBE": 1.87, "spread": "0.26 eV, or 13% of their mean size"}, "r²SCAN prefactor, cm²/s": 0.05, "r²SCAN activation volume, in atoms' volumes": 1.12, "log10 of D, in cm²/s": {"100 °C": {"r²SCAN": -29.5, "PBEsol": -29.9, "RPBE": -26.5, "spread": 3.4}, "300 °C": {"r²SCAN": -19.7, "PBEsol": -19.9, "RPBE": -17.7, "spread": 2.2}, "400 °C": {"r²SCAN": -17.0, "PBEsol": -17.1, "RPBE": -15.2, "spread": 1.9}}}, "Ni": {"set mainly, in r²SCAN at 300 °C, by the": "Ni interstitial", "activation energy, eV": {"r²SCAN": 1.99, "PBEsol": 1.94, "RPBE": 1.82, "spread": "0.17 eV, or 9% of their mean size"}, "r²SCAN prefactor, cm²/s": 0.04, "r²SCAN activation volume, in atoms' volumes": 0.35, "log10 of D, in cm²/s": {"100 °C": {"r²SCAN": -28.3, "PBEsol": -27.6, "RPBE": -26.0, "spread": 2.3}, "300 °C": {"r²SCAN": -18.9, "PBEsol": -18.5, "RPBE": -17.4, "spread": 1.5}, "400 °C": {"r²SCAN": -16.3, "PBEsol": -15.9, "RPBE": -15.0, "spread": 1.3}}}, "whole formula units": {"set mainly, in r²SCAN at 300 °C, by the": "Al vacancy", "activation energy, eV": {"r²SCAN": 2.08, "PBEsol": 2.13, "RPBE": 1.86, "spread": "0.26 eV, or 13% of their mean size"}, "r²SCAN prefactor, cm²/s": 0.05, "r²SCAN activation volume, in atoms' volumes": 1.08, "log10 of D, in cm²/s": {"100 °C": {"r²SCAN": -29.4, "PBEsol": -29.8, "RPBE": -26.4, "spread": 3.4}, "300 °C": {"r²SCAN": -19.6, "PBEsol": -19.8, "RPBE": -17.6, "spread": 2.2}, "400 °C": {"r²SCAN": -16.9, "PBEsol": -17.0, "RPBE": -15.2, "spread": 1.8}}}}, "along c": {"each carrier's activation energy at its limiting saddle, eV": {"Al vacancy": {"r²SCAN": 1.98, "PBEsol": 1.93, "RPBE": 1.71}, "Ni vacancy": {"r²SCAN": 3.84, "PBEsol": 3.68, "RPBE": 3.36}, "Al antisite with a vacancy": {"r²SCAN": 5.68, "PBEsol": 5.41, "RPBE": 4.92}, "Ni antisite with a vacancy": {"r²SCAN": 3.67, "PBEsol": 3.6, "RPBE": 3.2}, "Al interstitial": {"r²SCAN": 2.78, "PBEsol": 2.74, "RPBE": 2.5}, "Ni interstitial": {"r²SCAN": 2.56, "PBEsol": 2.5, "RPBE": 2.33}}, "Al": {"set mainly, in r²SCAN at 300 °C, by the": "Al vacancy", "activation energy, eV": {"r²SCAN": 1.98, "PBEsol": 1.93, "RPBE": 1.71, "spread": "0.26 eV, or 14% of their mean size"}, "r²SCAN prefactor, cm²/s": 0.06, "r²SCAN activation volume, in atoms' volumes": 0.87, "log10 of D, in cm²/s": {"100 °C": {"r²SCAN": -27.9, "PBEsol": -27.3, "RPBE": -24.3, "spread": 3.6}, "300 °C": {"r²SCAN": -18.6, "PBEsol": -18.2, "RPBE": -16.3, "spread": 2.3}, "400 °C": {"r²SCAN": -16.0, "PBEsol": -15.6, "RPBE": -14.0, "spread": 2.0}}}, "Ni": {"set mainly, in r²SCAN at 300 °C, by the": "Ni interstitial", "activation energy, eV": {"r²SCAN": 2.56, "PBEsol": 2.5, "RPBE": 2.33, "spread": "0.24 eV, or 10% of their mean size"}, "r²SCAN prefactor, cm²/s": 0.2, "r²SCAN activation volume, in atoms' volumes": 0.27, "log10 of D, in cm²/s": {"100 °C": {"r²SCAN": -35.4, "PBEsol": -34.6, "RPBE": -32.2, "spread": 3.2}, "300 °C": {"r²SCAN": -23.3, "PBEsol": -22.8, "RPBE": -21.2, "spread": 2.1}, "400 °C": {"r²SCAN": -20.0, "PBEsol": -19.5, "RPBE": -18.2, "spread": 1.8}}}, "whole formula units": {"set mainly, in r²SCAN at 300 °C, by the": "Ni interstitial", "activation energy, eV": {"r²SCAN": 2.56, "PBEsol": 2.5, "RPBE": 2.33, "spread": "0.24 eV, or 10% of their mean size"}, "r²SCAN prefactor, cm²/s": 0.7, "r²SCAN activation volume, in atoms' volumes": 0.27, "log10 of D, in cm²/s": {"100 °C": {"r²SCAN": -34.8, "PBEsol": -34.0, "RPBE": -31.6, "spread": 3.2}, "300 °C": {"r²SCAN": -22.7, "PBEsol": -22.2, "RPBE": -20.6, "spread": 2.1}, "400 °C": {"r²SCAN": -19.4, "PBEsol": -18.9, "RPBE": -17.6, "spread": 1.8}}}}}, "0.2 at.% more Al": {"along a": {"each carrier's activation energy at its limiting saddle, eV": {"Al vacancy": {"r²SCAN": 2.52, "PBEsol": 2.5, "RPBE": 2.2}, "Ni vacancy": {"r²SCAN": 2.72, "PBEsol": 2.62, "RPBE": 2.38}, "Al antisite with a vacancy": {"r²SCAN": 3.06, "PBEsol": 2.95, "RPBE": 2.65}, "Ni antisite with a vacancy": {"r²SCAN": 5.43, "PBEsol": 5.21, "RPBE": 4.72}, "Al interstitial": {"r²SCAN": 2.42, "PBEsol": 2.38, "RPBE": 2.17}, "Ni interstitial": {"r²SCAN": 3.69, "PBEsol": 3.56, "RPBE": 3.3}}, "Al": {"set mainly, in r²SCAN at 300 °C, by the": "Al vacancy", "activation energy, eV": {"r²SCAN": 2.49, "PBEsol": 2.47, "RPBE": 2.2, "spread": "0.29 eV, or 12% of their mean size"}, "r²SCAN prefactor, cm²/s": 0.8, "r²SCAN activation volume, in atoms' volumes": 0.9, "log10 of D, in cm²/s": {"100 °C": {"r²SCAN": -33.7, "PBEsol": -33.5, "RPBE": -29.8, "spread": 3.9}, "300 °C": {"r²SCAN": -22.0, "PBEsol": -21.9, "RPBE": -19.5, "spread": 2.5}, "400 °C": {"r²SCAN": -18.8, "PBEsol": -18.7, "RPBE": -16.6, "spread": 2.2}}}, "Ni": {"set mainly, in r²SCAN at 300 °C, by the": "Ni vacancy", "activation energy, eV": {"r²SCAN": 2.7, "PBEsol": 2.61, "RPBE": 2.37, "spread": "0.33 eV, or 13% of their mean size"}, "r²SCAN prefactor, cm²/s": 0.009, "r²SCAN activation volume, in atoms' volumes": 0.51, "log10 of D, in cm²/s": {"100 °C": {"r²SCAN": -38.5, "PBEsol": -37.2, "RPBE": -34.0, "spread": 4.5}, "300 °C": {"r²SCAN": -25.7, "PBEsol": -24.9, "RPBE": -22.8, "spread": 2.9}, "400 °C": {"r²SCAN": -22.2, "PBEsol": -21.5, "RPBE": -19.7, "spread": 2.5}}}, "whole formula units": {"set mainly, in r²SCAN at 300 °C, by the": "Ni vacancy", "activation energy, eV": {"r²SCAN": 2.7, "PBEsol": 2.61, "RPBE": 2.37, "spread": "0.33 eV, or 13% of their mean size"}, "r²SCAN prefactor, cm²/s": 0.04, "r²SCAN activation volume, in atoms' volumes": 0.51, "log10 of D, in cm²/s": {"100 °C": {"r²SCAN": -37.9, "PBEsol": -36.6, "RPBE": -33.4, "spread": 4.5}, "300 °C": {"r²SCAN": -25.1, "PBEsol": -24.3, "RPBE": -22.2, "spread": 2.9}, "400 °C": {"r²SCAN": -21.6, "PBEsol": -20.9, "RPBE": -19.1, "spread": 2.5}}}}, "along b": {"each carrier's activation energy at its limiting saddle, eV": {"Al vacancy": {"r²SCAN": 2.44, "PBEsol": 2.46, "RPBE": 2.18}, "Ni vacancy": {"r²SCAN": 2.4, "PBEsol": 2.28, "RPBE": 2.06}, "Al antisite with a vacancy": {"r²SCAN": 2.37, "PBEsol": 2.32, "RPBE": 2.12}, "Ni antisite with a vacancy": {"r²SCAN": 5.45, "PBEsol": 5.34, "RPBE": 4.77}, "Al interstitial": {"r²SCAN": 2.14, "PBEsol": 2.15, "RPBE": 1.95}, "Ni interstitial": {"r²SCAN": 3.12, "PBEsol": 3.0, "RPBE": 2.8}}, "Al": {"set mainly, in r²SCAN at 300 °C, by the": "Al interstitial", "activation energy, eV": {"r²SCAN": 2.16, "PBEsol": 2.17, "RPBE": 2.04, "spread": "0.14 eV, or 6% of their mean size"}, "r²SCAN prefactor, cm²/s": 0.02, "r²SCAN activation volume, in atoms' volumes": 0.14, "log10 of D, in cm²/s": {"100 °C": {"r²SCAN": -30.8, "PBEsol": -30.9, "RPBE": -28.3, "spread": 2.6}, "300 °C": {"r²SCAN": -20.7, "PBEsol": -20.8, "RPBE": -18.9, "spread": 1.9}, "400 °C": {"r²SCAN": -17.8, "PBEsol": -17.9, "RPBE": -16.3, "spread": 1.6}}}, "Ni": {"set mainly, in r²SCAN at 300 °C, by the": "Ni vacancy", "activation energy, eV": {"r²SCAN": 2.4, "PBEsol": 2.28, "RPBE": 2.06, "spread": "0.34 eV, or 15% of their mean size"}, "r²SCAN prefactor, cm²/s": 0.003, "r²SCAN activation volume, in atoms' volumes": 0.37, "log10 of D, in cm²/s": {"100 °C": {"r²SCAN": -35.0, "PBEsol": -33.3, "RPBE": -30.4, "spread": 4.6}, "300 °C": {"r²SCAN": -23.7, "PBEsol": -22.6, "RPBE": -20.7, "spread": 3.0}, "400 °C": {"r²SCAN": -20.5, "PBEsol": -19.6, "RPBE": -18.0, "spread": 2.5}}}, "whole formula units": {"set mainly, in r²SCAN at 300 °C, by the": "Ni vacancy", "activation energy, eV": {"r²SCAN": 2.4, "PBEsol": 2.27, "RPBE": 2.05, "spread": "0.34 eV, or 15% of their mean size"}, "r²SCAN prefactor, cm²/s": 0.01, "r²SCAN activation volume, in atoms' volumes": 0.37, "log10 of D, in cm²/s": {"100 °C": {"r²SCAN": -34.4, "PBEsol": -32.7, "RPBE": -29.8, "spread": 4.6}, "300 °C": {"r²SCAN": -23.1, "PBEsol": -22.0, "RPBE": -20.1, "spread": 3.0}, "400 °C": {"r²SCAN": -19.9, "PBEsol": -19.0, "RPBE": -17.4, "spread": 2.5}}}}, "along c": {"each carrier's activation energy at its limiting saddle, eV": {"Al vacancy": {"r²SCAN": 2.35, "PBEsol": 2.28, "RPBE": 2.04}, "Ni vacancy": {"r²SCAN": 2.72, "PBEsol": 2.62, "RPBE": 2.38}, "Al antisite with a vacancy": {"r²SCAN": 3.06, "PBEsol": 2.95, "RPBE": 2.65}, "Ni antisite with a vacancy": {"r²SCAN": 5.55, "PBEsol": 5.36, "RPBE": 4.82}, "Al interstitial": {"r²SCAN": 2.4, "PBEsol": 2.38, "RPBE": 2.18}, "Ni interstitial": {"r²SCAN": 3.69, "PBEsol": 3.56, "RPBE": 3.3}}, "Al": {"set mainly, in r²SCAN at 300 °C, by the": "Al vacancy", "activation energy, eV": {"r²SCAN": 2.35, "PBEsol": 2.28, "RPBE": 2.04, "spread": "0.31 eV, or 14% of their mean size"}, "r²SCAN prefactor, cm²/s": 0.9, "r²SCAN activation volume, in atoms' volumes": 0.91, "log10 of D, in cm²/s": {"100 °C": {"r²SCAN": -31.8, "PBEsol": -30.9, "RPBE": -27.6, "spread": 4.2}, "300 °C": {"r²SCAN": -20.8, "PBEsol": -20.2, "RPBE": -18.0, "spread": 2.8}, "400 °C": {"r²SCAN": -17.7, "PBEsol": -17.2, "RPBE": -15.4, "spread": 2.3}}}, "Ni": {"set mainly, in r²SCAN at 300 °C, by the": "Ni vacancy", "activation energy, eV": {"r²SCAN": 2.69, "PBEsol": 2.61, "RPBE": 2.36, "spread": "0.33 eV, or 13% of their mean size"}, "r²SCAN prefactor, cm²/s": 0.004, "r²SCAN activation volume, in atoms' volumes": 0.51, "log10 of D, in cm²/s": {"100 °C": {"r²SCAN": -38.8, "PBEsol": -37.5, "RPBE": -34.2, "spread": 4.6}, "300 °C": {"r²SCAN": -26.0, "PBEsol": -25.2, "RPBE": -23.1, "spread": 2.9}, "400 °C": {"r²SCAN": -22.5, "PBEsol": -21.8, "RPBE": -20.0, "spread": 2.5}}}, "whole formula units": {"set mainly, in r²SCAN at 300 °C, by the": "Ni vacancy", "activation energy, eV": {"r²SCAN": 2.69, "PBEsol": 2.61, "RPBE": 2.36, "spread": "0.33 eV, or 13% of their mean size"}, "r²SCAN prefactor, cm²/s": 0.02, "r²SCAN activation volume, in atoms' volumes": 0.51, "log10 of D, in cm²/s": {"100 °C": {"r²SCAN": -38.2, "PBEsol": -36.9, "RPBE": -33.6, "spread": 4.6}, "300 °C": {"r²SCAN": -25.4, "PBEsol": -24.6, "RPBE": -22.5, "spread": 2.9}, "400 °C": {"r²SCAN": -21.9, "PBEsol": -21.2, "RPBE": -19.4, "spread": 2.5}}}}}, "0.2 at.% more Ni": {"along a": {"each carrier's activation energy at its limiting saddle, eV": {"Al vacancy": {"r²SCAN": 1.86, "PBEsol": 1.88, "RPBE": 1.64}, "Ni vacancy": {"r²SCAN": 4.68, "PBEsol": 4.47, "RPBE": 4.08}, "Al antisite with a vacancy": {"r²SCAN": 7.63, "PBEsol": 7.25, "RPBE": 6.62}, "Ni antisite with a vacancy": {"r²SCAN": 2.17, "PBEsol": 2.14, "RPBE": 1.88}, "Al interstitial": {"r²SCAN": 3.08, "PBEsol": 2.99, "RPBE": 2.73}, "Ni interstitial": {"r²SCAN": 1.73, "PBEsol": 1.72, "RPBE": 1.6}}, "Al": {"set mainly, in r²SCAN at 300 °C, by the": "Al vacancy", "activation energy, eV": {"r²SCAN": 1.86, "PBEsol": 1.88, "RPBE": 1.63, "spread": "0.24 eV, or 14% of their mean size"}, "r²SCAN prefactor, cm²/s": 0.01, "r²SCAN activation volume, in atoms' volumes": 0.99, "log10 of D, in cm²/s": {"100 °C": {"r²SCAN": -27.0, "PBEsol": -27.4, "RPBE": -24.1, "spread": 3.3}, "300 °C": {"r²SCAN": -18.3, "PBEsol": -18.5, "RPBE": -16.4, "spread": 2.1}, "400 °C": {"r²SCAN": -15.8, "PBEsol": -16.1, "RPBE": -14.3, "spread": 1.8}}}, "Ni": {"set mainly, in r²SCAN at 300 °C, by the": "Ni interstitial", "activation energy, eV": {"r²SCAN": 1.73, "PBEsol": 1.72, "RPBE": 1.6, "spread": "0.13 eV, or 8% of their mean size"}, "r²SCAN prefactor, cm²/s": 0.001, "r²SCAN activation volume, in atoms' volumes": 0.06, "log10 of D, in cm²/s": {"100 °C": {"r²SCAN": -26.2, "PBEsol": -26.1, "RPBE": -24.5, "spread": 1.7}, "300 °C": {"r²SCAN": -18.1, "PBEsol": -18.0, "RPBE": -16.9, "spread": 1.2}, "400 °C": {"r²SCAN": -15.8, "PBEsol": -15.7, "RPBE": -14.8, "spread": 1.0}}}, "whole formula units": {"set mainly, in r²SCAN at 300 °C, by the": "Al vacancy", "activation energy, eV": {"r²SCAN": 1.83, "PBEsol": 1.86, "RPBE": 1.62, "spread": "0.25 eV, or 14% of their mean size"}, "r²SCAN prefactor, cm²/s": 0.008, "r²SCAN activation volume, in atoms' volumes": 0.82, "log10 of D, in cm²/s": {"100 °C": {"r²SCAN": -26.9, "PBEsol": -27.3, "RPBE": -24.2, "spread": 3.1}, "300 °C": {"r²SCAN": -18.2, "PBEsol": -18.5, "RPBE": -16.6, "spread": 1.9}, "400 °C": {"r²SCAN": -15.8, "PBEsol": -16.0, "RPBE": -14.5, "spread": 1.5}}}}, "along b": {"each carrier's activation energy at its limiting saddle, eV": {"Al vacancy": {"r²SCAN": 1.79, "PBEsol": 1.85, "RPBE": 1.62}, "Ni vacancy": {"r²SCAN": 4.37, "PBEsol": 4.13, "RPBE": 3.76}, "Al antisite with a vacancy": {"r²SCAN": 6.95, "PBEsol": 6.62, "RPBE": 6.09}, "Ni antisite with a vacancy": {"r²SCAN": 2.18, "PBEsol": 2.27, "RPBE": 1.93}, "Al interstitial": {"r²SCAN": 2.79, "PBEsol": 2.76, "RPBE": 2.52}, "Ni interstitial": {"r²SCAN": 1.16, "PBEsol": 1.16, "RPBE": 1.1}}, "Al": {"set mainly, in r²SCAN at 300 °C, by the": "Al vacancy", "activation energy, eV": {"r²SCAN": 1.81, "PBEsol": 1.86, "RPBE": 1.63, "spread": "0.24 eV, or 13% of their mean size"}, "r²SCAN prefactor, cm²/s": 0.007, "r²SCAN activation volume, in atoms' volumes": 1.05, "log10 of D, in cm²/s": {"100 °C": {"r²SCAN": -26.5, "PBEsol": -27.2, "RPBE": -24.0, "spread": 3.2}, "300 °C": {"r²SCAN": -18.0, "PBEsol": -18.4, "RPBE": -16.3, "spread": 2.1}, "400 °C": {"r²SCAN": -15.7, "PBEsol": -16.0, "RPBE": -14.2, "spread": 1.8}}}, "Ni": {"set mainly, in r²SCAN at 300 °C, by the": "Ni interstitial", "activation energy, eV": {"r²SCAN": 1.16, "PBEsol": 1.16, "RPBE": 1.1, "spread": "0.06 eV, or 5% of their mean size"}, "r²SCAN prefactor, cm²/s": 0.0002, "r²SCAN activation volume, in atoms' volumes": 0.14, "log10 of D, in cm²/s": {"100 °C": {"r²SCAN": -19.4, "PBEsol": -19.4, "RPBE": -18.6, "spread": 0.8}, "300 °C": {"r²SCAN": -13.9, "PBEsol": -13.9, "RPBE": -13.4, "spread": 0.5}, "400 °C": {"r²SCAN": -12.4, "PBEsol": -12.4, "RPBE": -12.0, "spread": 0.4}}}, "whole formula units": {"set mainly, in r²SCAN at 300 °C, by the": "Al vacancy", "activation energy, eV": {"r²SCAN": 1.81, "PBEsol": 1.86, "RPBE": 1.63, "spread": "0.24 eV, or 13% of their mean size"}, "r²SCAN prefactor, cm²/s": 0.01, "r²SCAN activation volume, in atoms' volumes": 1.05, "log10 of D, in cm²/s": {"100 °C": {"r²SCAN": -26.4, "PBEsol": -27.1, "RPBE": -23.9, "spread": 3.2}, "300 °C": {"r²SCAN": -17.9, "PBEsol": -18.3, "RPBE": -16.2, "spread": 2.1}, "400 °C": {"r²SCAN": -15.5, "PBEsol": -15.9, "RPBE": -14.1, "spread": 1.8}}}}, "along c": {"each carrier's activation energy at its limiting saddle, eV": {"Al vacancy": {"r²SCAN": 1.7, "PBEsol": 1.67, "RPBE": 1.47}, "Ni vacancy": {"r²SCAN": 4.68, "PBEsol": 4.47, "RPBE": 4.08}, "Al antisite with a vacancy": {"r²SCAN": 7.63, "PBEsol": 7.25, "RPBE": 6.62}, "Ni antisite with a vacancy": {"r²SCAN": 2.28, "PBEsol": 2.28, "RPBE": 1.99}, "Al interstitial": {"r²SCAN": 3.05, "PBEsol": 3.0, "RPBE": 2.75}, "Ni interstitial": {"r²SCAN": 1.73, "PBEsol": 1.72, "RPBE": 1.6}}, "Al": {"set mainly, in r²SCAN at 300 °C, by the": "Al vacancy", "activation energy, eV": {"r²SCAN": 1.7, "PBEsol": 1.67, "RPBE": 1.47, "spread": "0.23 eV, or 14% of their mean size"}, "r²SCAN prefactor, cm²/s": 0.01, "r²SCAN activation volume, in atoms' volumes": 0.8, "log10 of D, in cm²/s": {"100 °C": {"r²SCAN": -24.9, "PBEsol": -24.5, "RPBE": -21.9, "spread": 3.0}, "300 °C": {"r²SCAN": -16.9, "PBEsol": -16.7, "RPBE": -14.9, "spread": 2.0}, "400 °C": {"r²SCAN": -14.7, "PBEsol": -14.5, "RPBE": -13.0, "spread": 1.7}}}, "Ni": {"set mainly, in r²SCAN at 300 °C, by the": "Ni interstitial", "activation energy, eV": {"r²SCAN": 1.73, "PBEsol": 1.72, "RPBE": 1.6, "spread": "0.13 eV, or 8% of their mean size"}, "r²SCAN prefactor, cm²/s": 0.0007, "r²SCAN activation volume, in atoms' volumes": 0.06, "log10 of D, in cm²/s": {"100 °C": {"r²SCAN": -26.5, "PBEsol": -26.3, "RPBE": -24.8, "spread": 1.7}, "300 °C": {"r²SCAN": -18.3, "PBEsol": -18.2, "RPBE": -17.2, "spread": 1.1}, "400 °C": {"r²SCAN": -16.1, "PBEsol": -16.0, "RPBE": -15.1, "spread": 1.0}}}, "whole formula units": {"set mainly, in r²SCAN at 300 °C, by the": "Ni interstitial", "activation energy, eV": {"r²SCAN": 1.72, "PBEsol": 1.71, "RPBE": 1.6, "spread": "0.13 eV, or 8% of their mean size"}, "r²SCAN prefactor, cm²/s": 0.002, "r²SCAN activation volume, in atoms' volumes": 0.13, "log10 of D, in cm²/s": {"100 °C": {"r²SCAN": -25.9, "PBEsol": -25.8, "RPBE": -24.2, "spread": 1.7}, "300 °C": {"r²SCAN": -17.8, "PBEsol": -17.7, "RPBE": -16.6, "spread": 1.2}, "400 °C": {"r²SCAN": -15.5, "PBEsol": -15.4, "RPBE": -14.5, "spread": 1.0}}}}}}, "for reference, copper, calculated alike": {"set mainly, in r²SCAN at 300 °C, by the": "Cu vacancy", "activation energy, eV": {"r²SCAN": 1.96, "PBEsol": 2.07, "RPBE": 1.68, "spread": "0.39 eV, or 20% of their mean size"}, "r²SCAN prefactor, cm²/s": 0.05, "r²SCAN activation volume, in atoms' volumes": 0.83, "log10 of D, in cm²/s": {"100 °C": {"r²SCAN": -27.8, "PBEsol": -29.3, "RPBE": -24.1, "spread": 5.2}, "300 °C": {"r²SCAN": -18.6, "PBEsol": -19.5, "RPBE": -16.1, "spread": 3.4}, "400 °C": {"r²SCAN": -16.0, "PBEsol": -16.8, "RPBE": -13.9, "spread": 2.9}}}, "doubts": ["Some of these results are doubtful; see the notes after them."], "notes_on_the_results": {"doubts": ["It leaves out the divacancy, which could be faster.", "For the Al antisite with a vacancy: The potential's search left paths untried or unsettled that might be lower.", "For the Ni antisite with a vacancy: The potential's search left paths untried or unsettled that might be lower. One of its main hops, in some method, has a prefactor that is about a hundredfold or more from our hops' median. We haven't tested whether the harmonic approximation holds there, so what it carries may be far off.", "For the Al interstitial: The potential's search left paths untried or unsettled that might be lower along a and along c."]}}